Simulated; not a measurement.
{"formula": "MgPd7Pt4", "space_group": "P-1", "property": "orbital make-up of the electronic states", "method": {"name": "r²SCAN, with Löwdin's projections of the states", "program": "our DFT code", "known_error": "In our tests on 61 crystals, our DFT code and VASP agreed within 0.05 eV on a centre and 1 point on a share nine times in ten, but another choice of orbitals often changes a share by 10 to 60% of itself, and typically moves a centre by 0.1 eV, or by 0.3 for an early metal's d and 0.7 for a metal's p."}, "notes": ["Our DFT code projects the states on free atoms' orbitals, made orthogonal by Löwdin's method, and our own script averages over energy, so counts and shares are approximate.", "A shell's centre is the mean energy of the middle 80% of its filled states, over all its element's atoms, and its marks are the means around their 10% and 90% points. Its count includes its share of the bonds, so a formally empty shell has one too.", "Energies are from the Fermi level, and states are counted down to −12 eV. A shell may have gaps between its marks, so its centre is a mean and needn't be a level. Weight in a distant band can pull a mark far out, and the centre too.", "Densities of states are of both spins, and are converged to about 5%, except beside narrow peaks and in dips. Those at the Fermi level are averaged over about 0.1 eV, so beside a steep edge they take in its tail.", "The rest of the states lies in shells that aren't named, such as most elements' outer s, or in no orbital, as between the atoms. Most metals' empty p shells aren't projected on, so their neighbours' counts and shares take in part of that weight.", "These states are calculated without spin–orbit coupling, which would split Pt 5d."], "structure": {"cell": {"a": 4.794, "b": 5.524, "c": 7.367, "alpha": 101.49, "beta": 108.87, "gamma": 90.14}, "sites": [["Mg", "1a", 0, 0, 0], ["Pd", "1c", 0, 0.5, 0], ["Pd", "2i", 0.0035, 0.6686, 0.6715], ["Pd", "2i", 0.4967, 0.0812, 0.3307], ["Pd", "2i", 0.499, 0.2497, 0.9984], ["Pt", "2i", 0.0044, 0.1692, 0.6682], ["Pt", "2i", 0.497, 0.5835, 0.3331]], "relaxed_in": "r²SCAN", "starting_structure": "a guess, made by putting other elements into another crystal's structure, and relaxing or resizing it with learned potentials"}, "values": {"filled_shells": {"Pd 4d": {"electrons_per_atom": 9.3, "centre_eV": -2.69, "lower_mark_eV": -5.0, "upper_mark_eV": -0.6}, "Pt 5d": {"electrons_per_atom": 9.0, "centre_eV": -3.1, "lower_mark_eV": -5.3, "upper_mark_eV": -0.6}}, "states_at_the_fermi_level_per_eV_per_atom": 1.49, "mean_states_per_eV_per_atom_in_ranges_from_the_fermi_level": {"−1.5 to 0 eV": 1.47, "−0.3 to 0 eV": 1.51, "0 to 0.3 eV": 1.1, "0 to 1.5 eV": 0.44}, "shares_at_the_fermi_level_percent": {"Pd 4d": 53, "Pt 5d": 42, "the rest": 6}, "states_at_the_fermi_level_per_eV_per_atom_of_its_element": {"Pd 4d": 1.35, "Pt 5d": 1.86}}, "ground_state": {"method": "r²SCAN", "program": "our DFT code", "energy_above_hull_meV_per_atom": 18, "magnetic_order": "none"}, "notes_on_the_results": {"notes": ["Within 1.5 eV of the Fermi level the density of states, per eV and atom and averaged over about 0.1 eV, is highest (1.74) at the lower end of that range. Within 1.5 eV of the Fermi level it is lowest (0.26) at +1.15 eV."]}, "run_times": {"this_property": ["Our DFT code, r²SCAN single point with density of states (12 atoms, 280 k-points, 1,800-point k-mesh for the density of states): 1.7 min on 16 vCPUs (AMD EPYC)."]}}